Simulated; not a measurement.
{"property": "migration barrier, by several methods", "host": "GaAs", "host_structure": "zinc-blende", "defect": "interstitial Mg", "charge": 2, "unpaired_electrons": 0, "definition": "The highest point of the lowest path that was found on which the guest can travel without end in at least one direction, counted from the defect's lowest form (a form is a relaxed local minimum), at a fixed charge and spin. As for diffusion in equilibrium, the path needn't pass through that form, though a guest that starts there has to get out of it first. The guest may take a host atom's site while that atom stays beside it (within 3.3 Å for the lowest form, unless the path has a lower one, and about 4.7 Å on the way, or 0.3 Å more in the larger cell). It leaves out the energy to form the defect, and any trapping at others. That path is r²SCAN's, for travel in all three dimensions. Only this charge was tried. It needn't be the stable one at a given Fermi level.", "in_every_method": "The structures are r²SCAN's, in fixed supercells on the host's r²SCAN lattice, and the other methods' values are at those. A method shares the doubts of those that it builds on. There is no zero-point, thermal or spin–orbit term, and the two functionals have no added dispersion term. The values are for supercells with no spin polarisation, and a state with opposite moments on two parts of the defect can be lower. A charged cell has a uniform background, and no correction, which would nearly cancel in a barrier.", "check_against_measurements": "The measured barriers were of guests and vacancies, mostly in silicon, all under 2.1 eV, and none of a halogen. RPA+ and CCSD(T) came no nearer than r²SCAN. The search can miss a lower form or path, which no later method would mend, and a measured barrier can include trapping or be along a harder direction.", "methods": [{"method": "r²SCAN", "program": "dft", "how": "Plane-wave PAW DFT, on the host's r²SCAN lattice, with the supercell fixed and all atoms free. Forms were relaxed from many starts and joined by climbing-image elastic bands, in r²SCAN at 420 eV, in 64 sites with 2×2×2 k-points. The search then went on from its low forms and hops in 216 sites with one mean-value k-point. In all it took 44 relaxations and 10 bands in r²SCAN. r²SCAN's barrier is from single points on the deciding structures, at 520 eV with 2×2×2 k-points. Those runs were made earlier, and aren't among the times below.", "known_error": "It missed 20 measured barriers in covalent semiconductors by 0.11 eV on average (at worst 0.75 too low).", "barrier_eV": 0.85}, {"method": "HSE06", "program": "dft", "how": "r²SCAN's value, plus the change from r²SCAN to HSE06 in self-consistent single points, in 64 sites at 520 eV with 2×2×2 k-points.", "known_error": "It missed 20 measured barriers in covalent semiconductors by 0.14 eV on average (at worst 0.76 too low).", "barrier_eV": 0.87}, {"method": "RPA+ on r²SCAN's orbitals", "program": "dft", "how": "r²SCAN's value, plus the change from r²SCAN to exact exchange with random-phase correlation and a local short-range correction, evaluated once on r²SCAN's orbitals. That is for the whole cell of 64 sites at 500 eV, without the cores' correlation, at the one k-point (½, ½, 0).", "known_error": "It missed 19 measured barriers in covalent semiconductors by 0.11 eV on average (at worst 0.78 too low). Another k-point moved its change by up to 0.24 eV in a test with a small gap, and by 0.03 or less in four others.", "barrier_eV": 0.86, "each_run_with_its_scf": ["33.7 minutes on 32 vCPUs, with 25 GiB", "32.6 minutes on 32 vCPUs, with 25 GiB"]}, {"method": "RPA+ on HSE06's orbitals", "program": "dft", "how": "HSE06's value, plus the change from HSE06 to exact exchange with random-phase correlation and a local short-range correction, evaluated once on HSE06's orbitals. That is for the whole cell of 64 sites at 500 eV, without the cores' correlation, at the one k-point (½, ½, 0).", "known_error": "It missed 20 measured barriers in covalent semiconductors by 0.11 eV on average (at worst 0.77 too low). Other k-points moved its change by up to 0.05 eV in five hops in Si and Ge.", "barrier_eV": 0.86, "each_run_with_its_scf": ["41.5 minutes on 32 vCPUs, with 32 GiB", "40.5 minutes on 32 vCPUs, with 32 GiB"]}, {"method": "CCSD(T) embedded in RPA+", "program": "dft", "how": "The value in RPA+ on HSE06's orbitals, plus the change when coupled cluster with singles, doubles and perturbative triples replaces it for a region around the defect, in the same cell and at the same k-point. It keeps about 8 to 11 virtual natural orbitals for each occupied one, with an MP2 correction for more. The rest of the crystal stays in RPA+.", "known_error": "It missed 20 measured barriers in covalent semiconductors by 0.11 eV on average (at worst 0.73 too low). A larger region or more virtual orbitals moved it by up to 0.03 eV in five simple closed-shell hops.", "why_null": "It wasn't run, since a region of whole shells, with all the nearest neighbours of the atoms that change, would have over about 48 occupied orbitals, the limit that was set for these machines' memory.", "barrier_eV": null}], "structures": {"about": "r²SCAN's places in the smaller cell, in Å, of the atoms near the change, at the minimum and then at the saddle, where like atoms are paired by nearness. The saddle needn't lie beside the minimum, so the arrows needn't show a single hop, and an atom's periodic image may be nearer to the guest than the place that is shown.", "unit_cell_ang": [[5.667, 0.0, 0.0], [0.0, 5.667, 0.0], [0.0, 0.0, 5.667]], "supercell_ang": [[0.0, -11.334, 0.0], [-11.334, 0.0, 0.0], [0.0, 0.0, -11.334]], "atoms": ["Mg 0.00 0.00 0.00 → -0.71 0.71 0.71", "As -1.46 1.46 -1.47 → -1.47 1.47 -1.53", "As 1.47 1.46 1.46 → 1.53 1.47 1.47", "As -1.46 -1.47 1.47 → -1.47 -1.53 1.47", "As 1.47 -1.47 -1.47 → 1.39 -1.39 -1.39", "Ga -2.94 0.00 0.00 → -3.07 -0.09 -0.09", "Ga 0.00 2.94 0.00 → 0.09 3.07 -0.09", "Ga 0.00 0.00 2.94 → 0.09 -0.09 3.07", "Ga 0.00 0.00 -2.94 → 0.01 -0.01 -2.87", "Ga 2.94 0.00 0.00 → 2.87 -0.01 -0.01", "Ga 0.00 -2.94 0.00 → 0.01 -2.87 -0.01"]}, "run_times": ["r²SCAN single point, in the DFT code, 2 runs (65 atoms): 32 to 39 s each on 16 vCPUs (AMD EPYC).", "HSE06 single point, in the DFT code, 2 runs (65 atoms): 178 to 193 s each on 16 vCPUs (AMD EPYC).", "RPA+ single point on r²SCAN's orbitals, in the DFT code, 2 runs (65 atoms): 1,957 to 2,023 s each on 32 vCPUs (AMD EPYC).", "RPA+ single point on HSE06's orbitals, in the DFT code, 2 runs (65 atoms): 2,435 to 2,492 s each on 32 vCPUs (AMD EPYC)."]}